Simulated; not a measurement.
{"film": "amorphous In–Sn–Zn oxide (In:Sn:Zn = 4:1:1)", "defect": "an oxygen vacancy", "series": "Oxygen vacancies in amorphous In–Sn–Zn oxide (In:Sn:Zn = 4:1:1), from site to site", "method": "Plane-wave PAW DFT in our DFT code, at the one k-point (¼, ¼, ¼) and at the film's own fixed lattice. r²SCAN found the structures, with the middle of a smooth cutoff at 330 eV in the searches and then at 540 eV. HSE06, DD-PBE0 and HISS are single points at those structures, at 510 eV. DD-PBE0 has 1/ε∞ = 0.248 of exact exchange, by the film's calculated ε∞, and HISS is a double range-separated hybrid. An even number of electrons was relaxed without spin, and then tested for a lower magnetic state in r²SCAN, but in the hybrids only at saddles with a narrow gap. \"HSE06, relaxed\" is no single point, but has each structure converged again in HSE06. At each charge DFT relaxed starting structures about the site, and for a full shell that stayed there a learned potential proposed more. The lowest form at the site was taken, which needn't be the lowest in the cell. Where hops were searched, it then settled, step by step, into any lower minimum that it reaches with its electrons kept, either over less than 0.2 eV or, if that minimum is no hop away, by a way no higher than its lowest hop. Values are for the settled form unless they say otherwise. A vacancy lies at that O site of the perfect film which is left over when all O are matched to those by the least movement, so it can move while trapped electrons stay on some of the same metals. An ionised one often settles at another site, and its main level then includes that move. Annealing, which wasn't done, would let an ionised one find lower sites and the glass close up further about it, and so raise its levels. Where no other start held two electrons, some moved metals or an O by 1 to 3 Å to make room for them, and how fast such a form arises is unknown. A hop moves an O or H by over 1.5 Å to another site, or changes what an H is bonded to. It keeps any trapped electrons at every minimum and saddle on its way, and in r²SCAN has a barrier back of at least 0.15 eV. Its barrier is r²SCAN's highest saddle over the start, with no zero-point energy or correction for images. Where it has several, those within 0.1 eV of that one were tested too, and some lower ones, as where its prefactor is large. Its rate adds the waiting time over any of them that lengthens the wait by a quarter or more in some method. An untested one may still be the slowest. A rate is along that one way, and counts no time in any minimum but the start. A hop's end may fall further. A single hop may be undone, so these aren't the activation energies of diffusion. Climbing-image nudged elastic bands (NEBs) ran towards the likeliest neighbouring minima. A saddle was sought at each hump, and any that converged was relaxed down both sides, until saddles, or NEBs with no hump, joined the two ends, or a few rounds had run. The lowest hops found are given, with each sort of end in turn. Rates are from harmonic transition-state theory with quantum modes and no thermal expansion, times Skodje and Truhlar's tunnelling factor for a parabolic barrier. A prefactor is one saddle's rate divided by exp(−barrier/kT), so it includes the zero-point energy, which the barrier leaves out. Every method's rate has r²SCAN's prefactor, in which any other mode within 15 cm⁻¹ of zero counts as 15. The modes are the whole cell's, at the lower cutoff. Structures and charges are r²SCAN's. A metal counts as bonded to O and to H within 2.65 and 2.45 Å for In, 2.6 and 2.35 Å for Sn and 2.5 and 2.25 Å for Zn. A bond to O is broken or made if it passes that by 0.15 Å on both sides. Coordinates are in Å from the O, the vacant site, the H or the middle of two H.", "film's_making": "The film is modelled by 6 cubic and periodic cells of 150 atoms, with no surface and no hydrogen of their own. They're fully oxidised (In at +3, Sn at +4, Zn at +2), so no cation dopes them, and they have no carriers. A learned potential cooled each from a melt, at 30 K/ps from 1,900 to 700 K, at no pressure. Its cations began mixed at random, and cells so small can't show whether they would separate. r²SCAN relaxed the cells to zero pressure, though a cube keeps a shear stress, mostly of 1 to 2 GPa, and aged them: it put a vacancy (neutral, and +2) or a proton at each O, or a hydride beside each metal atom, relaxed, undid that and relaxed again, and kept forms that were over 0.04 eV lower with no O–O or metal–metal bond. A wider search can still find lower ones. A sputtered or ALD film isn't made so, and its structure may differ.", "known_errors": "A random sample of defects was repeated, across some tens of amorphous oxides of In or Sn with various other cations. At the same structures, 55 r²SCAN barriers differed in VASP by 0.04 eV (root mean square; 5% of their mean). Against the RPA at the same structures, 227 barriers differed by 14% of their mean in r²SCAN, 8% in HSE06, 7% in DD-PBE0 and 18% in HISS (root mean squares). On average r²SCAN's were 7% lower, and HISS's 7% higher. The following tests are of the same methods in amorphous In–Ga–Zn oxides, and not in this film. At 34 sites r²SCAN's search was repeated with twice the effort and another seed. Of their 50 lowest barriers, 37 stayed within 0.05 eV. The rest moved by a median of 24%, and three several-fold, mostly as the defect began in another form. At the full cutoff and with opposite finite differences, 12 hops' r²SCAN prefactors moved by 0.08 of a decade (root mean square; 20%), but the harmonic approximation itself wasn't tested. Converged again in cells eight times as large, in r²SCAN at the lower cutoff, 61 barriers moved by 0.10 eV (root mean square; 12% of their mean), and most where the defect rearranges the film widely. Nine more had saddles whose filled level lay over r²SCAN's conduction edge or within 0.3 eV of it, and at least four of those ionised. Even with their electrons kept at the defect, the nine fell by 25% on average (17% in HSE06 at those structures), and two by over 75%. ", "lab_check": "Nothing that this method gives for defects in this film has been checked against measurements. Against six measured amorphous oxides with Sn or Mg, HSE06's gaps were on average 31% too narrow, and HISS's and DD-PBE0's 12 and 15% off (root mean squares). What follows is of the same method in oxides of In, Ga and Zn alone. We found no measured barrier or rate that is known to be this defect's, so these values are unchecked. Models of films' anneals and transistors' drift that were built on like calculations have missed their tests against measurements.", "cell": {"atoms": "In40 Sn10 Zn10 O90", "side_Å": 12.47, "film's_density_g/cm³": 6.72}, "site": "cell 2, site 140 (In2SnZn), an O that was chosen at random, apart from its cell's others", "charges": [{"charge": "+2", "start": {"vacant_O_site_in_the_perfect_film,_which_isn't_the_chosen_one": {"its_metals_(and_how_many_O_each_has)": "Zn at 2.06 Å (5 O), In at 2.07 Å (6 O), In at 2.16 Å (6 O)", "Bader_charge_e": -1.29, "electron's_potential_energy_over_the_mean_at_O_eV": 0.95}}, "search": "22 relaxations at neighbouring places, 38 NEBs and 47 saddles", "hops": [{"hop": "the vacancy moves", "saddles_on_the_way": 4, "at_the_highest": "a rearrangement on the way", "film's_change": {"furthest_move": "O by 2.26 Å", "move_over_0.5_Å": "5 O and 2 In", "bonds_broken": "5 In–O, 1 Sn–O and 1 Zn–O", "bonds_made": "7 In–O, 1 Sn–O and 1 Zn–O"}, "saddle": {"its_unstable_mode_moves_most": "O", "moving_O's_metals": "Zn at 1.96 Å (4 O), Zn at 1.98 Å (5 O), In at 2.30 Å (7 O)", "atoms_within_3.5_Å_of_the_moving_O_xyz": "O 0.00 0.00 0.00; Zn -1.38 1.15 -0.78; Zn 1.31 1.24 0.83; In 0.82 -1.95 0.93; O 1.66 -1.78 -1.15; Sn 0.16 -1.34 -2.33; O 1.74 -0.28 2.20; O -1.74 -0.30 -2.23; O -2.30 1.50 0.93; In -2.41 -0.66 1.71; O -0.96 -2.20 2.17; O -0.92 2.72 -1.85; O 0.39 2.08 2.76", "imaginary_wavenumber_cm⁻¹": 73}, "end": {"metals_about_the_emptied_site": "SnZn2"}, "end_over_the_start_eV": {"r²SCAN": 0.69, "HSE06": 0.78, "DD-PBE0": 0.78, "HISS": 0.87, "HSE06, relaxed": 0.77}, "barrier_eV": {"r²SCAN": 0.84, "HSE06": 0.91, "DD-PBE0": 0.91, "HISS": 0.98, "HSE06, relaxed": 0.9}, "barrier's_range_across_methods": {"eV": 0.14, "percent_of_their_mean": 16}, "zero-point_change_eV": 0.0, "other_saddles_that_slow_it": [{"over_r²SCAN's_highest_eV": {"r²SCAN": -0.01, "HSE06": -0.06, "DD-PBE0": -0.05, "HISS": -0.1}, "imaginary_wavenumber_cm⁻¹": 55, "zero-point_change_eV": 0.01, "prefactor_THz": {"100 °C": 5.4, "250 °C": 5.9, "400 °C": 6.1}}], "rates": {"100 °C": {"prefactor_THz": 3.5, "log10_of_the_rate_per_second": {"r²SCAN": 1.1, "HSE06": 0.2, "DD-PBE0": 0.2, "HISS": -0.7, "HSE06, relaxed": 0.3}, "range_in_decades": 1.8}, "250 °C": {"prefactor_THz": 3.6, "log10_of_the_rate_per_second": {"r²SCAN": 4.3, "HSE06": 3.7, "DD-PBE0": 3.7, "HISS": 3.1, "HSE06, relaxed": 3.8}, "range_in_decades": 1.2}, "400 °C": {"prefactor_THz": 3.7, "log10_of_the_rate_per_second": {"r²SCAN": 6.1, "HSE06": 5.6, "DD-PBE0": 5.6, "HISS": 5.2, "HSE06, relaxed": 5.7}, "range_in_decades": 1.0}}, "notes": ["Its rates count the other saddle given too, while the barrier and the prefactor beside them are those of r²SCAN's highest alone. A height over it is from single points at both saddles, as the search left them, with spin tested only at a narrow gap. Relaxed HSE06 takes HSE06's."]}, {"hop": "the vacancy moves", "saddles_on_the_way": 3, "film's_change": {"furthest_move": "O by 2.06 Å", "move_over_0.5_Å": "4 O and 2 In", "bonds_broken": "7 In–O and 2 Zn–O", "bonds_made": "7 In–O, 1 Sn–O and 1 Zn–O"}, "saddle": {"its_unstable_mode_moves_most": "O", "moving_O's_metals": "Zn at 1.99 Å (4 O), Sn at 2.12 Å (5 O), In at 2.27 Å (6 O)", "atoms_within_3.5_Å_of_the_moving_O_xyz": "O 0.00 0.00 0.00; Zn 0.12 1.95 0.35; Sn 1.51 -0.73 -1.29; In -1.58 -1.56 -0.48; O -0.02 -1.93 -1.80; O 2.06 1.96 -0.07; In -0.96 -0.05 2.72; O -0.69 2.05 2.13; O -2.11 -1.50 1.60; O 2.88 -1.08 0.08; O 1.73 0.89 -2.54; O -3.25 -0.02 -0.53; In 2.29 -1.51 2.15", "imaginary_wavenumber_cm⁻¹": 58}, "end": {"metals_about_the_emptied_site": "InSnZn"}, "end_over_the_start_eV": {"r²SCAN": 0.81, "HSE06": 0.96, "DD-PBE0": 0.96, "HISS": 1.12, "HSE06, relaxed": 0.94}, "barrier_eV": {"r²SCAN": 1.05, "HSE06": 1.11, "DD-PBE0": 1.11, "HISS": 1.21, "HSE06, relaxed": 1.09}, "barrier's_range_across_methods": {"eV": 0.17, "percent_of_their_mean": 15}, "zero-point_change_eV": -0.01, "rates": {"100 °C": {"prefactor_THz": 8.1, "log10_of_the_rate_per_second": {"r²SCAN": -1.2, "HSE06": -2.1, "DD-PBE0": -2.1, "HISS": -3.5, "HSE06, relaxed": -1.9}, "range_in_decades": 2.2}, "250 °C": {"prefactor_THz": 8.1, "log10_of_the_rate_per_second": {"r²SCAN": 2.8, "HSE06": 2.2, "DD-PBE0": 2.2, "HISS": 1.2, "HSE06, relaxed": 2.4}, "range_in_decades": 1.6}, "400 °C": {"prefactor_THz": 8.1, "log10_of_the_rate_per_second": {"r²SCAN": 5.1, "HSE06": 4.6, "DD-PBE0": 4.6, "HISS": 3.8, "HSE06, relaxed": 4.7}, "range_in_decades": 1.2}}}, {"hop": "the vacancy moves", "saddles_on_the_way": 3, "film's_change": {"furthest_move": "O by 2.72 Å", "move_over_0.5_Å": "4 O and 2 In", "bonds_broken": "7 In–O and 1 Sn–O", "bonds_made": "5 In–O and 1 Zn–O"}, "saddle": {"its_unstable_mode_moves_most": "O", "moving_O's_metals": "Sn at 1.93 Å (5 O), In at 2.14 Å (6 O), In at 2.57 Å (6 O)", "atoms_within_3.5_Å_of_the_moving_O_xyz": "O 0.00 0.00 0.00; Sn -0.90 -0.01 1.71; In 0.11 1.24 -1.74; O -0.05 -0.91 -2.34; In -1.08 -2.16 -0.88; O -1.62 -1.87 1.22; In 1.95 -1.37 -1.61; O 2.25 0.75 -1.64; O -0.11 1.84 2.24; O 0.46 -0.88 2.86; In 2.33 -0.62 1.86; O 0.53 -3.11 0.17; O 0.96 3.03 -0.60; O 2.69 1.43 1.46", "imaginary_wavenumber_cm⁻¹": 92}, "end": {"metals_about_the_emptied_site": "In2Sn"}, "end_over_the_start_eV": {"r²SCAN": 0.66, "HSE06": 0.59, "DD-PBE0": 0.59, "HISS": 0.55, "HSE06, relaxed": 0.57}, "barrier_eV": {"r²SCAN": 1.4, "HSE06": 1.34, "DD-PBE0": 1.35, "HISS": 1.32, "HSE06, relaxed": 1.25}, "barrier's_range_across_methods": {"eV": 0.15, "percent_of_their_mean": 12}, "zero-point_change_eV": 0.02, "rates": {"100 °C": {"prefactor_THz": 28.0, "log10_of_the_rate_per_second": {"r²SCAN": -5.5, "HSE06": -4.7, "DD-PBE0": -4.8, "HISS": -4.4, "HSE06, relaxed": -3.4}, "range_in_decades": 2.1}, "250 °C": {"prefactor_THz": 34.0, "log10_of_the_rate_per_second": {"r²SCAN": 0.0, "HSE06": 0.6, "DD-PBE0": 0.6, "HISS": 0.8, "HSE06, relaxed": 1.5}, "range_in_decades": 1.5}, "400 °C": {"prefactor_THz": 37.0, "log10_of_the_rate_per_second": {"r²SCAN": 3.1, "HSE06": 3.5, "DD-PBE0": 3.5, "HISS": 3.7, "HSE06, relaxed": 4.2}, "range_in_decades": 1.2}}}]}, {"charge": "0", "start": {"vacant_O_site_in_the_perfect_film": {"its_metals_(and_how_many_O_each_has)": "Zn at 2.06 Å (4 O), Sn at 2.07 Å (6 O), In at 2.31 Å (6 O), In at 2.48 Å (6 O)", "Bader_charge_e": -1.28, "electron's_potential_energy_over_the_mean_at_O_eV": -0.12}, "trapped_electrons": {"of_the_highest_filled_level": "Sn with 5 O has 30% (and gains 0.93 e)"}}, "search": "16 relaxations at neighbouring places, 9 NEBs and 12 saddles", "ionising": "It can give electrons to the conduction band. In r²SCAN the lowest such way found has its top 0.10 eV over the start. That is only an upper bound, and has no rate, since the band lies well over its true edge at this k-point.", "hops": "None with a converged saddle and its electrons trapped all the way was found within about 3.5 eV, which doesn't show that there is none.", "notes": ["The search went on past any minimum in which its electrons stayed on the same two metals, or in the same lone pair of a Sn, Sb or Ge, and counted that as its own site."]}], "note_on_the_runs": "A run of rough relaxations has up to four, with the time of all and the steps of the longest.", "run_times": ["rough r²SCAN relaxations of a search, in our DFT code, 11 runs (149 atoms): 330 to 1,821 s each on 4 vCPUs (AMD EPYC, Intel Xeon).", "rough r²SCAN bands, with their saddles and descents, in our DFT code, 47 runs (149 atoms): 120 to 3,537 s each on 4 vCPUs (AMD EPYC, AMD EPYC 9755, Intel Xeon).", "r²SCAN saddle search and single point, in our DFT code, 4 runs (149 atoms): 204 to 533 s each on 8 vCPUs (AMD EPYC, Intel Xeon).", "single points in HSE06, DD-PBE0, HISS, with the search for lower states, in our DFT code, 6 runs (149 atoms): 35 to 54 s each on one H100.", "HSE06 saddle search and single point, in our DFT code, 3 runs (149 atoms): 29 to 59 s each on one H100.", "r²SCAN relaxation and single point, in our DFT code, 3 runs (149 atoms): 160 to 286 s each on 8 vCPUs (AMD EPYC 9755, Intel Xeon).", "HSE06 relaxation and single point, in our DFT code, 3 runs (149 atoms): 20 to 22 s each on one H100.", "the whole cell's rough r²SCAN force constants, by finite differences, in our DFT code, 5 runs (149 atoms): 174 to 197 s each on one H100.", "single points in r²SCAN, HSE06, DD-PBE0, HISS, with the search for lower states, in our DFT code, 2 runs (149 atoms): 46 to 47 s each on one H100."]}